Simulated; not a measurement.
{"formula": "SrTe2O5", "space_group": "P2_1/c", "property": "Bader charges", "method": {"name": "r²SCAN, with Bader's analysis of the density", "program": "our DFT code", "known_error": "In our tests on over 100 crystals, our DFT code's and VASP's mean charges of an element differed by 0.01 e in the median, and by about 0.3 e at most, in perchlorates, where our DFT code's match a calculation with all the electrons."}, "notes": ["Sites are numbered by element in the order of the structure's list, and are given only where an element's atoms differ by 0.05 e or more.", "A Bader charge is not an oxidation state: in a salt it's usually smaller, and in an alloy it also counts how the atoms share the space.", "Our own script averages the atoms' charges, and gives any maximum of the density on a bond between two like atoms of a non-metal or metalloid to those atoms.", "The values leave out spin–orbit coupling.", "The remaining notes are on the crystal's structure and ground state.", "The gap in r²SCAN is typically 20 to 30% too narrow, by our tests."], "values": {"mean_charges_e": {"Sr": 1.68, "Te": 2.33, "O": -1.27}, "charges_of_unlike_sites_e": {"O1": -1.28, "O2": -1.29, "O3": -1.26, "O4": -1.28, "O5": -1.23}, "mean_basin_volumes_Å3": {"Sr": 17.3, "Te": 22.1, "O": 17.4}}, "structure": {"cell": {"a": 9.54, "b": 6.009, "c": 11.636, "beta": 115.49}, "sites": [["Sr", "4e", 0.015, 0.2118, 0.1394], ["Te", "4e", 0.267, 0.6808, 0.215], ["Te", "4e", 0.3504, 0.1328, 0.4892], ["O", "4e", 0.1133, 0.6477, 0.5943], ["O", "4e", 0.1607, 0.5187, 0.2883], ["O", "4e", 0.2051, 0.5145, 0.848], ["O", "4e", 0.2281, 0.0655, 0.5939], ["O", "4e", 0.4791, 0.6097, 0.0838]], "relaxed_in": "r²SCAN", "starting_structure": "a guess, made by putting other elements into another crystal's structure, and relaxing or resizing it with learned potentials"}, "ground_state": {"method": "r²SCAN", "program": "our DFT code", "energy_above_hull_meV_per_atom": 0, "magnetic_order": "none"}, "run_times": {"this_property": ["Our DFT code, r²SCAN single point with Bader charges (32 atoms, 72 k-points): 29 s on 16 vCPUs (AMD EPYC)."]}}